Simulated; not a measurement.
{"formula": "KH3Cl4", "space_group": "R-3c", "property": "Bader charges", "method": {"name": "r²SCAN, with Bader's analysis of the density", "program": "our DFT code", "known_error": "In our tests on over 100 crystals, our DFT code's and VASP's mean charges of an element differed by 0.01 e in the median, and by about 0.3 e at most, in perchlorates, where our DFT code's match a calculation with all the electrons."}, "notes": ["Sites are numbered by element in the order of the structure's list, and are given only where an element's atoms differ by 0.05 e or more.", "A Bader charge is not an oxidation state: in a salt it's usually smaller, and in an alloy it also counts how the atoms share the space.", "Our own script averages the atoms' charges, and gives any maximum of the density on a bond between two like atoms of a non-metal or metalloid to those atoms.", "The remaining notes are on the crystal's structure and ground state.", "The gap of a halide in r²SCAN is typically 25 to 35% too narrow, by our tests."], "structure": {"cell": {"a": 9.597, "c": 12.838}, "sites": [["K", "6b", 0, 0, 0], ["H", "18e", 0.2056, 0, 0.25], ["Cl", "6a", 0, 0, 0.25], ["Cl", "18e", 0.3453, 0, 0.25]], "relaxed_in": "r²SCAN", "starting_structure": "a guess, made by putting other elements into another crystal's structure, and relaxing or resizing it with learned potentials"}, "values": {"mean_charges_e": {"K": 0.89, "H": 0.4, "Cl": -0.52}, "charges_of_unlike_sites_e": {"Cl1": -0.66, "Cl2": -0.47}, "mean_basin_volumes_Å3": {"K": 22.3, "H": 3.3, "Cl": 34.5}}, "ground_state": {"method": "r²SCAN", "program": "our DFT code", "energy_above_hull_meV_per_atom": 0, "magnetic_order": "none"}, "notes_on_the_results": {"notes": ["The remaining notes are on the crystal's structure and ground state.", "The crystal's relaxation began in space group R3c with 16 atoms in the primitive cell, and ended within 0.03 Å of the higher symmetry of space group R-3c."]}, "run_times": {"this_property": ["Our DFT code, r²SCAN single point with Bader charges (16 atoms, 112 k-points): 22 s on 4 vCPUs (Intel Xeon)."]}}